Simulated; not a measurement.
{"formula": "YNi8Si3", "space_group": "C2/c", "property": "Bader charges", "method": {"name": "r²SCAN, with Bader's analysis of the density", "program": "our DFT code", "known_error": "In our tests on over 100 crystals, our DFT code's and VASP's mean charges of an element differed by 0.01 e in the median, and by about 0.3 e at most, in perchlorates, where our DFT code's match a calculation with all the electrons."}, "notes": ["Sites are numbered by element in the order of the structure's list, and are given only where an element's atoms differ by 0.05 e or more.", "A Bader charge is not an oxidation state: in a salt it's usually smaller, and in an alloy it also counts how the atoms share the space.", "Our own script averages the atoms' charges, and gives any maximum of the density on a bond between two like atoms of a non-metal or metalloid to those atoms.", "Electrons between the atoms, as in an electride, count as an atom's unless the density has a maximum there."], "structure": {"cell": {"a": 6.253, "b": 13.534, "c": 7.421, "beta": 113.64}, "sites": [["Y", "4e", 0, 0.3679, 0.25], ["Ni", "4a", 0, 0, 0], ["Ni", "4e", 0, 0.8779, 0.25], ["Ni", "8f", 0.0287, 0.168, 0.4206], ["Ni", "8f", 0.136, 0.425, 0.9305], ["Ni", "8f", 0.1411, 0.2907, 0.6707], ["Si", "4c", 0.25, 0.25, 0], ["Si", "8f", 0.2304, 0.0459, 0.3249]], "relaxed_in": "r²SCAN", "starting_structure": "a guess, made by putting other elements into another crystal's structure, and relaxing or resizing it with learned potentials"}, "values": {"mean_charges_e": {"Y": 1.8, "Ni": -0.33, "Si": 0.28}, "charges_of_unlike_sites_e": {"Ni1": -0.4, "Ni2": -0.11, "Ni3": -0.34, "Ni4": -0.35, "Ni5": -0.38, "Si1": 0.32, "Si2": 0.27}, "mean_basin_volumes_Å3": {"Y": 13.8, "Ni": 11.8, "Si": 11.8}}, "ground_state": {"method": "r²SCAN", "program": "our DFT code", "energy_above_hull_meV_per_atom": 2, "magnetic_order": "none"}, "run_times": {"this_property": ["Our DFT code, r²SCAN single point with Bader charges (24 atoms, 420 k-points): 1.9 min on 16 vCPUs (Intel Xeon)."]}}